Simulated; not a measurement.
{"formula": "Zr2Mn2Sn", "space_group": "Cmmm", "property": "orbital make-up of the electronic states", "method": {"name": "r²SCAN, with Löwdin's projections of the states", "program": "our DFT code", "known_error": "In our tests on 61 crystals, our DFT code and VASP agreed within 0.05 eV on a centre and 1 point on a share nine times in ten, but another choice of orbitals often changes a share by 10 to 60% of itself, and typically moves a centre by 0.1 eV, or by 0.3 for an early metal's d and 0.7 for a metal's p."}, "notes": ["Our DFT code projects the states on free atoms' orbitals, made orthogonal by Löwdin's method, and our own script averages over energy, so counts and shares are approximate.", "A shell's centre is the mean energy of the middle 80% of its filled states, over all its element's atoms, and its marks are the means around their 10% and 90% points. Its count includes its share of the bonds, so a formally empty shell has one too.", "Energies are from the Fermi level, and states are counted down to −12 eV, or −17 for Zr 4d, Sn 5s and Sn 5p. A shell may have gaps between its marks, so its centre is a mean and needn't be a level. Weight in a distant band can pull a mark far out, and the centre too.", "Densities of states are of both spins, and are converged to about 5%, except beside narrow peaks and in dips. Those at the Fermi level are averaged over about 0.1 eV, so beside a steep edge they take in its tail.", "The rest of the states lies in shells that aren't named, such as most elements' outer s, or in no orbital, as between the atoms. Most metals' empty p shells aren't projected on, so their neighbours' counts and shares take in part of that weight.", "These states are calculated without spin–orbit coupling, which would split Sn 5p.", "The remaining notes are on the crystal's structure and ground state.", "r²SCAN can give a metal moments that are too large, or that the real one lacks, and can choose the wrong order.", "r²SCAN's large moments on Mn made several metals' volumes over 5% too large in our tests."], "caution": "The crystal's structure or ground state is in some doubt; see the notes after the results.", "values": {"filled_shells": {"Zr 4d": {"electrons_per_atom": 3.3, "centre_eV": -1.93, "lower_mark_eV": -4.5, "upper_mark_eV": -0.4}, "Mn 3d": {"electrons_per_atom": 5.6, "centre_eV": -2.98, "lower_mark_eV": -4.0, "upper_mark_eV": -1.1}, "Sn 5s": {"electrons_per_atom": 1.4, "centre_eV": -8.07, "lower_mark_eV": -9.5, "upper_mark_eV": -4.0}, "Sn 5p": {"electrons_per_atom": 3.0, "centre_eV": -3.15, "lower_mark_eV": -5.7, "upper_mark_eV": -1.1}}, "states_at_the_fermi_level_per_eV_per_atom": 0.74, "mean_states_per_eV_per_atom_in_ranges_from_the_fermi_level": {"−1.5 to 0 eV": 0.79, "−0.3 to 0 eV": 0.62, "0 to 0.3 eV": 0.85, "0 to 1.5 eV": 1.04}, "shares_at_the_fermi_level_percent": {"Zr 4d": 51, "Mn 3d": 28, "Sn 5p": 6, "Sn 5s": 1, "the rest": 13}, "states_at_the_fermi_level_per_eV_per_atom_of_its_element": {"Zr 4d": 0.94, "Mn 3d": 0.52, "Sn 5s": 0.05, "Sn 5p": 0.23}}, "structure": {"cell": {"a": 4.288, "b": 14.003, "c": 3.235}, "sites": [["Zr", "4i", 0, 0.1201, 0], ["Mn", "4j", 0, 0.2977, 0.5], ["Sn", "2c", 0.5, 0, 0.5]], "relaxed_in": "r²SCAN", "starting_structure": "a guess, made by putting other elements into a structure that a learned potential had relaxed, and scaling its cell"}, "ground_state": {"method": "r²SCAN", "program": "our DFT code", "energy_above_hull_meV_per_atom": 179, "magnetic_order": "antiferromagnetic"}, "notes_on_the_results": {"notes": ["Within 1.5 eV of the Fermi level the density of states, per eV and atom and averaged over about 0.1 eV, is highest (1.26) at +1.05 eV. Within 1.5 eV of the Fermi level it is lowest (0.57) at −0.20 eV.", "The remaining notes are on the crystal's structure and ground state.", "Another structure of this formula, one built by analogy in space group P4/mbm, lies 69 meV per atom below the crystal.", "In its magnetic order, a distortion strains the crystal by up to 1.3% and shifts atoms by up to 0.06 Å, which is averaged out in the structure that is given."]}, "run_times": {"this_property": ["Our DFT code, r²SCAN single point with density of states (10 atoms, 275 k-points, 1,600-point k-mesh for the density of states, spin-polarised): 53 s on 16 vCPUs (AMD EPYC)."]}}